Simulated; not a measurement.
{"formula": "Gd2HgC2", "space_group": "C2/c", "property": "magnetic ground state among collinear orders", "method": {"name": "r²SCAN", "program": "dft", "known_error": "On compounds whose moments are Gd's in our tests, it told rightly whether a magnet has a net moment or is an antiferromagnet in 74 of 88, and gave a net moment to 14 of the 68 antiferromagnets. Its competing phases and elements may have used any of our builds. Put on one zero, their energies agreed within 0.13 meV per atom in nine of ten, but about one magnetic run in fifty ended in another state."}, "notes": ["The moments are spins alone, and a site's is that within a sphere whose radius is about 0.4 of its atom's shortest bond.", "The values with spin–orbit coupling rest on a further run, with no atom moved and the spins started along c. All the others leave it out.", "r²SCAN can choose the wrong magnetic order in a metal."], "caution": "Some of these results are doubtful; see the notes after them.", "structure": {"cell": {"a": 15.722, "b": 3.984, "c": 6.826, "beta": 114.82}, "sites": [["Gd", "8f", 0.1524, 0.1675, 0.0965], ["Hg", "4e", 0, 0.3929, 0.25], ["C", "8f", 0.2244, 0.3723, 0.5165]], "relaxed_in": "r²SCAN", "starting_structure": "a guess, made by putting other elements into another crystal's structure, and relaxing or resizing it with learned potentials"}, "values": {"magnetic_order": "antiferromagnetic", "kind_of_order_is_decided_in_this_method": true, "net_moment_μB_per_formula_unit": 0.0, "site_moments_μB": {"Gd": [6.93, -6.93]}, "with_spin_orbit": {"sizes_of_spin_moments_μB": {"Gd": 6.9}}, "without_it_on_the_same_k_points": {"sizes_of_spin_moments_μB": {"Gd": 6.93}}, "list_of_orders": [{"order": "the ground state's order (spins opposed in none of the Gd–Gd pairs at 3.52 Å, all at 3.65 Å and all at 4.60 Å)", "energy_meV_per_magnetic_atom": -21}, {"order": "spins opposed in all of the Gd–Gd pairs at 3.52 Å, none at 3.65 Å and all at 4.60 Å", "energy_meV_per_magnetic_atom": -18.1}, {"order": "spins opposed in all of the Gd–Gd pairs at 3.52 Å, none at 3.65 Å and none at 4.60 Å", "energy_meV_per_magnetic_atom": -16.5}, {"order": "spins opposed in half of the Gd–Gd pairs at 3.52 Å, none at 3.65 Å and all at 4.60 Å", "energy_meV_per_magnetic_atom": -15.0}, {"order": "parallel spins", "energy_meV_per_magnetic_atom": 0}]}, "ground_state": {"method": "r²SCAN", "program": "dft", "energy_above_hull_meV_per_atom": 0}, "notes_on_the_results": {"notes": ["By their coarse meshes of k-points, the list's energies can be several meV off.", "Spins are parallel out to 3.52 Å, and opposed in all of the Gd–Gd pairs at 3.66 Å and in all at 3.87 Å. The spins form (001) layers 1.2 to 1.9 Å apart, two up and two down.", "This is the lowest state found from 12 collinear starts. The list's distances and energies, per Gd, are from rougher runs with fewer k-points, on the structure relaxed from parallel spins. With the two compared states relaxed and with the full k-points, this state lies 23 meV per Gd below parallel spins. The list leaves out further states, from −12.8 up."]}}